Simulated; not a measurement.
{"reaction": "Mo(acac)3 + SiH4 → Mo(SiH3)(acac)2 + Hacac", "what": "Silylation in the gas: the SiH3 of SiH4 takes the place of acac on Mo, and that leaves with its H.", "abbreviations": {"Hacac": "acetylacetone (enol), C5H8O2", "acac": "acetylacetonate, C5H7O2"}, "about": "One reaction of two uncharged molecules in the gas. The first is a precursor for atomic layer or chemical vapour deposition, a fragment of one or the product of its earlier exchanges, and the other a co-reactant, etchant, by-product or radical that it may meet. Such reactions run where doses overlap, and are only analogues of those on a surface. The reaction was listed by rule, so the same pair may react faster in another way, and its molecules may never have been made. Each is taken as a monomer, though some, such as BH3 and many of Al's, dimerise. Formulas show which atoms are joined, and no multiple bonds.", "method": {"program": "PySCF 2.15.1, in Gaussian basis sets with density fitting. Elements beyond Kr have scalar-relativistic core potentials, and lighter ones no relativity.", "search": "The learned potential OrbMol-v2 searched each molecule's shapes, conformers and spins. It sought the path from random guesses with the bonds half made, and by drawing the free molecules together, and followed each saddle down on both sides. Isomers of one complex are taken to interconvert freely.", "structures": "The lowest few forms of each molecule and the lowest path's saddles were relaxed in ωB97X-D3(BJ), in def2-TZVP with def2-SVP on C and H. So were that path's intermediates, and the reactants' complex and the deepest one where the potential binds them by over 34 kJ/mol, in one whole spin. That functional also gave the harmonic vibrations (by finite differences), the dipoles, the Mayer bond orders and the Hirshfeld charges, whose free atoms are spherical, spin-restricted Hartree–Fock ones.", "energies": "Single points on those structures in def2-TZVPD, with no counterpoise correction. ωB97M-V is the main method, and each molecule has the spin that is lowest in it. Open shells are unrestricted, and so is a singlet saddle, pair's complex or molecule with a partly filled d shell, where ωB97X-D3(BJ) finds that lower. Those states were tested for stability only in that functional, from which the others start. The d⁰ molecules of Cr, Ru and Os were tested too, unless a doubt says otherwise, but are taken as open shells only where all four functionals prefer that by 8 kJ/mol or more, since exact exchange favours it. Other singlet molecules are restricted and untested. r²SCAN has no exact exchange, and usually puts barriers too low. Spin–orbit coupling is left out, but for the levels of free O, OH and halogen atoms, which are from separate first-order PBE0 runs in our DFT code.", "thermal_terms": "Ideal gases at 1 bar, of rigid rotors with unscaled harmonic vibrations, each in one conformer. The entropy of modes under about 100 cm⁻¹ is damped by Grimme's formula. All the methods share these terms.", "rates": "Transition-state theory from the free reactants over each saddle, with Eckart's tunnelling. That is in series with their meeting, as hard spheres 5 Å across, and with the products' parting, by detailed balance with such a meeting (or for a single product, with its falling apart at kT/h). They're forward rates, in the limit of high pressure, with any complex in a steady state. An error of 10 kJ/mol changes one eightfold at 300 °C. The shared entropies' error can be tenfold too, and isn't in the spread."}, "known_errors": ["Against measurements on small molecules, ωB97M-V missed three of our five marks. Its reaction enthalpies are off by 7 kJ/mol on average (8%) in 27 cases with no transition metal, which passed, and by 20 (24%) in 14 with one, which missed. Its 16 rates of abstraction are off threefold on average, which passed. Its 12 other rates are off twentyfold, and their changes between like cases by 106%, which missed. The worst are its only two of transition metals: Ti(NMe2)4 with NH3 is ten million times too slow, for no known reason, and Fe(CO)4 with H2, which changes spin, 20,000 times too fast. Its 20 activation energies are off by 7 kJ/mol (42%), which missed. In that order CCSD(T), which lacks that Ti case, is off by 6%, 16%, elevenfold, eightfold and 21%. Four more cases have no calculated rate. Nearly all the rates are of silanes and germanes, and none is of Mo, W, Ru, Rh or Ir, nor of an exchange between centres, a silylation, an addition to an oxo or a transfer of O.", "In 47 random cases with a rate, most of them small, a separate search from other random starts gave one over ten times higher in 1 (2%), by 300,000 times, and over ten times lower in 2.", "DFT refines only the potential's lowest saddle for a stage, unless that fails. "], "molecules": {"Mo(acac)3": {"spin": "quartet", "reacting_bonds": ["Mo–O 2.08 Å, order 0.48; summed over that group's 2 donor atoms, 0.97"], "charges_e": ["Mo +0.62"], "dipole_D": 0.01, "symmetry_number": 6}, "SiH4": {"spin": "singlet", "reacting_bonds": ["H–Si 1.48 Å, order 0.96"], "dipole_D": 0.0, "symmetry_number": 12}, "Mo(SiH3)(acac)2": {"spin": "quartet", "other_spins_over_it_kJ_mol": {"doublet, as one determinant that mixes spins (⟨S²⟩ is 1.24 in ωB97M-V), so the pure spin's gap can be far from this": {"ωB97M-V": 46.5, "PW6B95-D3(BJ)": 27.2, "PBE0-D3(BJ)": 33.6, "r²SCAN-D4": 24.2}}, "reacting_bonds": ["Mo–Si 2.48 Å, order 1.04"], "charges_e": ["Mo +0.51"], "dipole_D": 2.46, "symmetry_number": 2}, "Hacac": {"spin": "singlet", "reacting_bonds": ["H–O 1.01 Å, order 0.86"], "dipole_D": 3.23, "symmetry_number": 1}}, "reaction_enthalpy_at_298_K_kJ_mol": {"ωB97M-V": 173.9, "PW6B95-D3(BJ)": 161.5, "PBE0-D3(BJ)": 149.8, "r²SCAN-D4": 174.8, "range": "25.0 kJ/mol, 15% of their mean size", "signs": "agree"}, "of_which_zero_point_kJ_mol": 7.6, "reaction_entropy_at_298_K_J_mol_K": 61.7, "ωB97M-V_reaction_free_energy_at_1_bar_kJ_mol": {"100 °C": 150.8, "200 °C": 144.5, "300 °C": 138.3, "400 °C": 132.0}, "paths": [{"whole_spin": "quartet", "tries": 160, "path": "The lowest found. A lower one may exist.", "stages": [{"saddle_between": "the reactants' complex and the products' complex, by descents on the potential, whose saddle is like this one", "imaginary_mode_cm-1": "1381i", "enthalpy_over_the_free_reactants_at_298_K_kJ_mol": {"ωB97M-V": 183.5, "PW6B95-D3(BJ)": 178.6, "PBE0-D3(BJ)": 161.9, "r²SCAN-D4": 164.1, "range": "21.6 kJ/mol, 13% of their mean size", "signs": "agree"}, "of_which_zero_point_kJ_mol": -1.4, "entropy_at_298_K_J_mol_K": -133.8, "parting": ["Mo–O 2.08 Å, order 0.46; summed over that group's 2 donor atoms, 0.50", "H–Si 1.82 Å, order 0.33"], "forming": ["Mo–Si 2.68 Å, order 0.66", "H–O 1.27 Å, order 0.35"], "other_bonds_between_the_two": ["Mo–H 2.10 Å, order 0.20"], "charge_on_the_first_reactants_atoms_e": 0.11, "spin_on_them": 2.9, "structure_Å": "Mo 0.00 0.00 0.00; C -4.52 2.71 -0.71; H -4.81 2.22 -1.66; H -4.60 3.80 -0.82; H -5.22 2.36 0.06; C -3.13 2.26 -0.35; O -3.00 1.01 -0.13; C -2.09 3.21 -0.27; H -2.34 4.23 -0.54; C -0.83 3.00 0.33; C 0.06 4.20 0.57; H 1.06 3.98 0.14; H -0.34 5.12 0.14; H 0.19 4.32 1.65; O -0.38 1.90 0.76; C -2.61 -2.60 2.36; H -3.53 -2.04 2.13; H -2.27 -2.28 3.35; H -2.82 -3.68 2.36; C -1.55 -2.23 1.34; O -1.26 -0.99 1.31; C -0.99 -3.22 0.52; H -1.34 -4.24 0.66; C 0.02 -3.00 -0.43; C 0.58 -4.16 -1.21; H 1.67 -4.19 -1.08; H 0.15 -5.12 -0.91; H 0.38 -3.98 -2.28; O 0.53 -1.87 -0.71; C 3.18 2.24 -2.02; H 3.31 1.59 -2.90; H 2.52 3.07 -2.32; H 4.15 2.64 -1.71; C 2.50 1.45 -0.93; O 1.36 0.98 -1.24; C 3.14 1.28 0.31; H 4.12 1.75 0.43; C 2.66 0.50 1.38; C 3.50 0.34 2.62; H 4.46 0.88 2.56; H 2.93 0.71 3.48; H 3.69 -0.73 2.79; O 1.56 -0.13 1.40; Si -1.48 -0.19 -2.23; H -2.25 0.88 -2.93; H -0.27 -0.45 -3.07; H -2.32 -1.43 -2.27; H -1.94 0.52 -0.61"}], "lowest_complexes_found": [{"what": "the products' complex", "enthalpy_over_the_free_reactants_at_298_K_kJ_mol": {"ωB97M-V": 111.2, "PW6B95-D3(BJ)": 106.3, "PBE0-D3(BJ)": 92.2, "r²SCAN-D4": 111.1, "range": "19.0 kJ/mol, 18% of their mean size", "signs": "agree"}, "entropy_at_298_K_J_mol_K": -119.2, "parting": ["Mo–O 2.15 Å, order 0.23", "H–Si 4.79 Å, order 0.00"], "forming": ["Mo–Si 2.56 Å, order 0.92", "H–O 0.99 Å, order 0.90"], "charge_on_the_first_reactants_atoms_e": 0.19, "spin_on_them": 2.93}]}], "rates": {"°C": [100, 200, 300, 400], "log10_rate_constant_cm3_per_molecule_and_s": {"ωB97M-V": [-38.8, -33.3, -29.7, -27.2], "PW6B95-D3(BJ)": [-38.0, -32.7, -29.2, -26.7], "PBE0-D3(BJ)": [-35.7, -30.9, -27.7, -25.5], "r²SCAN-D4": [-36.4, -31.4, -28.1, -25.8], "range": [3.1, 2.4, 2.0, 1.7]}, "ωB97M-V_log10_chance_per_collision": [-29.4, -24.0, -20.4, -17.9], "ωB97M-V_limited_at_300_°C_by": "a saddle", "ωB97M-V_tunnelling_factor_at_the_highest_saddle": [2.3, 1.7, 1.5, 1.3]}, "run_times": ["search over shapes, conformers and spins, with the learned potential OrbMol-v2, 2 runs (33 to 43 atoms): 164 to 187 s each on 16 vCPUs (Intel Xeon).", "ωB97X-D3(BJ) relaxations and vibrations, and single points in four functionals, in PySCF, 2 runs (33 to 43 atoms): 10,870 to 56,734 s each on 32 vCPUs (AMD EPYC).", "search over shapes, conformers and spins, with the learned potential OrbMol-v2, 2 runs (5 to 15 atoms): 13 to 67 s each on 4 vCPUs (AMD EPYC, Intel Xeon).", "ωB97X-D3(BJ) relaxations and vibrations, and single points in four functionals, in PySCF (5 atoms): 24 s on 4 vCPUs (AMD EPYC).", "ωB97X-D3(BJ) relaxations and vibrations, and single points in four functionals, in PySCF (15 atoms): 399 s on 8 vCPUs (AMD EPYC).", "search for a reaction's path, with the learned potential OrbMol-v2 (48 atoms): 3,985 s on 16 vCPUs (AMD EPYC).", "ωB97X-D3(BJ) saddle search and vibrations, and single points in four functionals, in PySCF (48 atoms): 37,945 s on 32 vCPUs (AMD EPYC).", "ωB97X-D3(BJ) relaxation of a complex, its vibrations, and single points in four functionals, in PySCF (48 atoms): 51,376 s on 32 vCPUs (AMD EPYC).", "search for a reaction's path, with the learned potential OrbMol-v2 (48 atoms): 1,581 s on 32 vCPUs (Intel Xeon)."]}